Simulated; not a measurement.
{"formula": "K2PdRh2O6", "space_group": "C2/m", "property": "orbital make-up of the electronic states", "method": {"name": "r²SCAN, with Löwdin's projections of the states", "program": "our DFT code", "known_error": "In our tests on 61 crystals, our DFT code and VASP agreed within 0.05 eV on a centre and 1 point on a share nine times in ten, but another choice of orbitals often changes a share by 10 to 60% of itself, and typically moves a centre by 0.1 eV, or by 0.3 for an early metal's d and 0.7 for a metal's p."}, "notes": ["Our DFT code projects the states on free atoms' orbitals, made orthogonal by Löwdin's method, and our own script averages over energy, so counts and shares are approximate.", "A shell's centre is the mean energy of the middle 80% of its filled states, over all its element's atoms, and its marks are the means around their 10% and 90% points. Its count includes its share of the bonds, so a formally empty shell has one too.", "What a shell has below the lowest energy that is counted, as in the 2s bands of N, O and F, is left out, so its count can be short.", "Energies are from the valence-band top, and states are counted down to −12 eV, or −17 for K 3p. A shell may have gaps between its marks, so its centre is a mean and needn't be a level. Weight in a distant band can pull a mark far out, and the centre too.", "The shares of the highest filled and the lowest empty state are means over any states that are degenerate with them. Those within 0.3 eV can differ, since a flatter band nearby can outweigh that state.", "The rest of the states lies in shells that aren't named, such as most elements' outer s, or in no orbital, as between the atoms. Most metals' empty p shells aren't projected on, so their neighbours' counts and shares take in part of that weight."], "caution": "The crystal's structure or ground state is in some doubt; see the notes after the results.", "structure": {"cell": {"a": 5.376, "b": 9.322, "c": 6.233, "beta": 107.04}, "sites": [["K", "4g", 0, 0.1681, 0], ["Pd", "2c", 0, 0, 0.5], ["Rh", "4h", 0, 0.3337, 0.5], ["O", "4i", 0.2753, 0, 0.3324], ["O", "8j", 0.2226, 0.166, 0.6667]], "relaxed_in": "r²SCAN", "starting_structure": "a guess, made by putting other elements into another crystal's structure, and relaxing or resizing it with learned potentials"}, "values": {"filled_shells": {"K 3p": {"electrons_per_atom": 5.9, "centre_eV": -13.67, "lower_mark_eV": -14.2, "upper_mark_eV": -13.3}, "Pd 4d": {"electrons_per_atom": 8.0, "centre_eV": -4.26, "lower_mark_eV": -6.6, "upper_mark_eV": -1.8}, "Rh 4d": {"electrons_per_atom": 7.3, "centre_eV": -2.32, "lower_mark_eV": -6.2, "upper_mark_eV": -0.3}, "O 2p": {"electrons_per_atom": 4.9, "centre_eV": -4.19, "lower_mark_eV": -6.4, "upper_mark_eV": -1.4}}, "shares_within_0.3_eV_of_the_valence_band_top_percent": {"Rh 4d": 64, "O 2p": 31, "Pd 4d": 2, "the rest": 3}, "shares_within_0.3_eV_of_the_conduction_band_bottom_percent": {"O 2p": 45, "Pd 4d": 39, "Rh 4d": 8, "the rest": 8}, "shares_of_the_highest_filled_state_percent": {"Rh 4d": 56, "O 2p": 34, "Pd 4d": 4, "the rest": 6}, "shares_of_the_lowest_empty_state_percent": {"O 2p": 40, "Pd 4d": 37, "Rh 4d": 11, "the rest": 11}}, "ground_state": {"method": "r²SCAN", "program": "our DFT code", "energy_above_hull_meV_per_atom": 0, "magnetic_order": "none"}, "notes_on_the_results": {"notes": ["The highest energy at which K 3p holds most of the states is −13.24 eV, and the next band begins 6.10 eV above that.", "The remaining notes are on the crystal's structure and ground state.", "In our tests on compounds of Rh, Ir, Pd, Pt or Au with oxygen or a halogen, so narrow a gap in r²SCAN was typically 45 to 65% narrower than HSE06's, which may itself be too wide."]}, "run_times": {"this_property": ["Our DFT code, r²SCAN single point with density of states (11 atoms, 180 k-points, 1,440-point k-mesh for the density of states): 22 s on 16 vCPUs (Intel Xeon)."]}}